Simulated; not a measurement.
{"material": "amorphous Si₇₃Al₂₀Ta₇ oxide", "family": "silicate, aluminate and oxynitride glasses", "design": {"Al": 20, "Mg": 0, "Sr": 0, "La": 0, "Y": 0, "Sc": 0, "Ta": 7, "Ti": 0, "nitrogen": 0}, "nominal_atomic_percent": {"Si": 24.87, "Al": 6.81, "Ta": 2.38, "O": 65.93}, "method": "One small cell of this glass, which a learned potential quenched from the melt. r²SCAN in the DFT code relaxed the atoms without spin, in a cell whose volume the potential had set, and HSE06 was run on the result. A gap lies between a cell's highest filled and lowest empty levels at Γ, so tail and defect states count. The formation energy is from the elements' crystals and O₂ and N₂ molecules, with no correction. The quench is many orders of magnitude faster than any real melt's, and the glass has no hydrogen or pores, so a deposited film may be denser or lighter. This composition may crystallise or unmix when it is really melted.", "check_against_measurements": "None of these values has been checked against measurements.", "atoms_in_the_cell": {"Al": 6, "O": 54, "Si": 20, "Ta": 2}, "shows_crystalline_order": false, "formation_energy_ev_per_atom": -2.939, "r2scan_gap_ev": 4.47, "hse06_gap_ev": 5.675, "relaxation": {"converged": true, "steps": 8, "energy_change_ev": -0.119, "largest_force_left_ev_per_angstrom": 0.026}, "structure_from_the_learned_potential": {"cubic_cell_side_angstrom": 10.725, "positions_angstrom": {"Al": [[10.691, 4.221, 4.836], [8.613, 2.172, 5.252], [8.687, 10.322, 3.244], [2.628, 2.149, 4.894], [4.745, 9.181, 4.642], [3.043, 8.925, 1.904]], "O": [[4.61, 6.96, 9.579], [1.736, 3.775, 5.105], [4.365, 2.071, 4.792], [5.701, 2.008, 9.736], [9.867, 3.076, 6.268], [0.563, 9.82, 5.45], [9.892, 6.769, 9.456], [5.308, 2.936, 1.435], [8.093, 6.185, 4.521], [9.237, 0.931, 2.307], [3.407, 0.902, 9.309], [1.045, 10.563, 9.307], [9.748, 10.466, 7.597], [8.911, 3.63, 4.15], [10.365, 5.792, 5.573], [5.136, 1.404, 7.281], [6.518, 4.613, 3.105], [4.648, 9.202, 2.69], [8.949, 5.146, 2.113], [3.075, 9.539, 4.864], [6.95, 2.084, 5.534], [0.288, 8.049, 0.778], [0.936, 4.303, 7.832], [7.263, 6.362, 9.657], [9.706, 8.976, 3.009], [0.455, 5.393, 0.597], [1.732, 0.977, 4.011], [2.442, 2.04, 6.674], [9.086, 4.418, 8.594], [3.974, 4.976, 6.283], [2.871, 7.176, 1.913], [7.163, 9.673, 2.767], [4.906, 7.575, 5.378], [2.685, 6.471, 4.701], [9.517, 0.624, 10.344], [1.874, 6.9, 9.679], [6.112, 8.25, 0.642], [0.564, 6.875, 3.087], [5.623, 5.594, 0.859], [2.826, 9.92, 0.538], [10.119, 2.99, 0.946], [3.098, 7.031, 7.349], [3.771, 3.367, 8.543], [9.023, 0.313, 5.019], [9.195, 8.391, 5.817], [5.678, 10.497, 5.242], [1.514, 9.324, 2.867], [3.795, 4.72, 2.614], [10.468, 2.098, 8.565], [5.769, 0.248, 0.97], [0.618, 4.367, 2.983], [3.17, 9.068, 8.867], [7.656, 2.158, 0.653], [8.363, 6.473, 7.23]], "Si": [[5.93, 6.806, 10.545], [4.503, 1.89, 8.672], [0.233, 8.275, 2.402], [10.218, 3.503, 7.85], [3.204, 7.469, 8.903], [10.369, 0.528, 8.941], [8.061, 4.921, 3.48], [5.517, 1.324, 5.68], [10.352, 4.435, 1.64], [1.706, 10.146, 4.371], [5.993, 9.524, 1.706], [2.601, 10.312, 9.73], [0.448, 6.792, 10.457], [9.17, 1.636, 0.876], [3.773, 6.582, 5.937], [6.092, 1.809, 0.553], [9.055, 6.735, 5.762], [5.309, 4.467, 2.001], [8.614, 6.009, 8.76], [9.789, 9.896, 6.045]], "Ta": [[2.626, 3.826, 7.084], [2.232, 5.832, 3.039]]}}, "structure_relaxed_by_dft": {"cubic_cell_side_angstrom": 10.725, "positions_angstrom": {"Al": [[10.706, 4.235, 4.831], [8.606, 2.19, 5.263], [8.697, 10.323, 3.23], [2.633, 2.197, 4.873], [4.743, 9.19, 4.672], [3.056, 8.883, 1.901]], "O": [[4.59, 6.984, 9.616], [1.756, 3.826, 5.059], [4.354, 2.034, 4.756], [5.711, 1.999, 9.719], [9.888, 3.069, 6.267], [0.572, 9.814, 5.45], [9.876, 6.793, 9.463], [5.282, 2.934, 1.419], [8.06, 6.195, 4.535], [9.278, 0.908, 2.283], [3.432, 0.854, 9.289], [1.046, 10.562, 9.32], [9.771, 10.498, 7.581], [8.924, 3.645, 4.154], [10.335, 5.791, 5.58], [5.119, 1.412, 7.247], [6.519, 4.571, 3.11], [4.648, 9.195, 2.701], [8.928, 5.176, 2.128], [3.085, 9.596, 4.885], [6.941, 2.102, 5.508], [0.275, 8.054, 0.802], [0.944, 4.338, 7.8], [7.255, 6.352, 9.669], [9.706, 8.956, 3.041], [0.411, 5.4, 0.594], [1.694, 1.015, 4.038], [2.469, 2.122, 6.664], [9.105, 4.433, 8.588], [4.033, 4.93, 6.192], [2.906, 7.132, 1.957], [7.169, 9.695, 2.746], [4.903, 7.59, 5.438], [2.674, 6.51, 4.739], [9.51, 0.652, 10.32], [1.857, 6.914, 9.71], [6.111, 8.246, 0.655], [0.594, 6.872, 3.099], [5.619, 5.591, 0.878], [2.858, 9.794, 0.473], [10.068, 3.015, 0.946], [3.098, 6.855, 7.396], [3.776, 3.352, 8.544], [9.017, 0.304, 5.004], [9.191, 8.398, 5.821], [5.708, 10.495, 5.232], [1.532, 9.328, 2.863], [3.817, 4.723, 2.667], [10.523, 2.124, 8.567], [5.732, 0.241, 0.965], [0.599, 4.373, 2.965], [3.121, 9.038, 8.744], [7.63, 2.13, 0.693], [8.347, 6.493, 7.242]], "Si": [[5.919, 6.805, 10.563], [4.509, 1.869, 8.654], [0.24, 8.274, 2.422], [10.245, 3.524, 7.841], [3.188, 7.442, 8.908], [10.385, 0.555, 8.935], [8.045, 4.929, 3.493], [5.514, 1.323, 5.648], [10.317, 4.456, 1.642], [1.716, 10.175, 4.371], [5.983, 9.527, 1.711], [2.608, 10.26, 9.68], [0.427, 6.803, 10.474], [9.157, 1.644, 0.869], [3.808, 6.538, 5.947], [6.065, 1.794, 0.548], [9.035, 6.738, 5.771], [5.303, 4.451, 2.009], [8.607, 6.019, 8.767], [9.798, 9.902, 6.036]], "Ta": [[2.668, 3.879, 7.107], [2.244, 5.811, 3.094]]}}, "run_times": ["a learned potential's quench at 7 K/ps in LAMMPS, 4 melts to a run, 4 runs (399 to 402 atoms): 4,090 to 4,107 s each on 4 vCPUs (AMD EPYC).", "a learned potential's quench of 6 small cells in LAMMPS (82 atoms): 162 s on 4 vCPUs (Intel Xeon).", "r²SCAN relaxation, 6 runs (77 to 82 atoms): 25 to 90 s each on 16 vCPUs (AMD EPYC, Intel Xeon).", "r²SCAN single point, 6 runs (77 to 82 atoms): 6 to 22 s each on 16 vCPUs (AMD EPYC, Intel Xeon).", "HSE06 single point, 6 runs (77 to 82 atoms): 11 to 24 s each on 16 vCPUs (AMD EPYC, Intel Xeon)."]}